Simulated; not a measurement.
{"series": "Selective deposition: Hf(MeCp)₂Me(OMe) [methoxo(methyl)bis(methylcyclopentadienyl)hafnium] on a layer of SiMe₃(NMe₂) [(dimethylamino)trimethylsilane] on each surface", "what_changes": "the surface", "about": "These values are gathered from the members' own records, and the series may have further members that aren't given here. A pair of members is compared in the methods that have both. The methods disagree on it if two put it in opposite orders, each by more than any stated margin, and it's otherwise too close to tell if one is within that margin. Signs are counted likewise. A percentage is null where the mean size is within the margin. Agreement between methods doesn't show that they're right.", "quantities": [{"quantity": "the whole precursor's adsorption energy on the full layer, in eV", "methods_and_checks": ["Plane-wave PAW DFT on slabs in the DFT code. Learned potentials proposed the structures, r²SCAN+rVV10 converged them, and any other method is a single point on those. Energies have no zero-point terms. Each member has the fastest of its searched reactions, by transition-state theory at 250 °C and 10 Pa, so the sort can change along the series. A product can fall back until its by-product leaves, or until a further step uses it up, which is assumed to take a second. An H atom that splits off an arriving molecule on a metal is assumed not to return. The layer is one packing in a small periodic cell, on an ideal slab, and a missing molecule repeats in every cell. A real layer has a range of gaps, and boundaries and dirt, and can spread aside to make room. A co-reactant can also change it, as by hydrolysing a silane's remaining ligands. So these numbers don't say whether a real film grows. No barrier in a layer has been checked against a measurement. Forty cases on layers were searched again, from another seed and with twice the effort. In r²SCAN+rVV10, 76 bound states moved by 0.06 eV on average (5% of the binding), and three were lower by 0.2 to 0.9 eV. 126 reactions' tops moved by 0.15 eV (13% of their mean distance from the gas's level): 12 were lower by 0.2 to 1.3 eV, and 14 higher by 0.2 to 1.0. So the fastest rate at 250 °C moved over a hundredfold on 17 of 75 faces. Both searches share their potentials and their rules for sites, and can miss the same path. These are calculated steps on ideal slabs, and no forecast of whether or where a film grows, even where the methods agree. A rule that we built on such steps called 22 of 50 published cases of selective deposition rightly (44%), where always saying “no selectivity” gets 25."], "members": [{"member": "amorphous HfO₂ with 6.7 OH per nm²", "r²SCAN+rVV10": -0.82, "rev-vdW-DF2": -0.67, "optB88-vdW": -1.09, "HSE06-D3(BJ)": -0.93, "ωB97M-V": -1.02}, {"member": "amorphous SiO₂ with 4.1 OH per nm²", "r²SCAN+rVV10": -0.7, "rev-vdW-DF2": -0.62, "optB88-vdW": -0.97, "HSE06-D3(BJ)": -0.78, "ωB97M-V": -0.84}]}, {"quantity": "the energy of the fastest reaction's top on the full layer, from the reactants, in eV", "methods_and_checks": ["Plane-wave PAW DFT on slabs in the DFT code. Learned potentials proposed the structures, r²SCAN+rVV10 converged them, and any other method is a single point on those. Energies have no zero-point terms. Each member has the fastest of its searched reactions, by transition-state theory at 250 °C and 10 Pa, so the sort can change along the series. A product can fall back until its by-product leaves, or until a further step uses it up, which is assumed to take a second. An H atom that splits off an arriving molecule on a metal is assumed not to return. The layer is one packing in a small periodic cell, on an ideal slab, and a missing molecule repeats in every cell. A real layer has a range of gaps, and boundaries and dirt, and can spread aside to make room. A co-reactant can also change it, as by hydrolysing a silane's remaining ligands. So these numbers don't say whether a real film grows. No barrier in a layer has been checked against a measurement. Forty cases on layers were searched again, from another seed and with twice the effort. In r²SCAN+rVV10, 76 bound states moved by 0.06 eV on average (5% of the binding), and three were lower by 0.2 to 0.9 eV. 126 reactions' tops moved by 0.15 eV (13% of their mean distance from the gas's level): 12 were lower by 0.2 to 1.3 eV, and 14 higher by 0.2 to 1.0. So the fastest rate at 250 °C moved over a hundredfold on 17 of 75 faces. Both searches share their potentials and their rules for sites, and can miss the same path. These are calculated steps on ideal slabs, and no forecast of whether or where a film grows, even where the methods agree. A rule that we built on such steps called 22 of 50 published cases of selective deposition rightly (44%), where always saying “no selectivity” gets 25."], "members": [{"member": "amorphous HfO₂ with 6.7 OH per nm²", "note": "O–H* + Hf(MeCp)₂Me(OMe) → O–Hf(MeCp)₂Me* + MeOH. Somewhere on its path other bonds changed too, or an inhibitor was pushed up.", "r²SCAN+rVV10": 1.5, "rev-vdW-DF2": 1.62, "optB88-vdW": 1.13, "HSE06-D3(BJ)": 1.43, "ωB97M-V": 1.39}, {"member": "amorphous SiO₂ with 4.1 OH per nm²", "note": "O–H* + Hf(MeCp)₂Me(OMe) → O–Hf(MeCp)₂Me* + MeOH.", "r²SCAN+rVV10": 2.38, "rev-vdW-DF2": 2.61, "optB88-vdW": 2.15, "HSE06-D3(BJ)": 2.46, "ωB97M-V": 2.02}]}, {"quantity": "the whole precursor's adsorption energy on the layer with one molecule missing, in eV", "methods_and_checks": ["Plane-wave PAW DFT on slabs in the DFT code. Learned potentials proposed the structures, r²SCAN+rVV10 converged them, and any other method is a single point on those. Energies have no zero-point terms. Each member has the fastest of its searched reactions, by transition-state theory at 250 °C and 10 Pa, so the sort can change along the series. A product can fall back until its by-product leaves, or until a further step uses it up, which is assumed to take a second. An H atom that splits off an arriving molecule on a metal is assumed not to return. The layer is one packing in a small periodic cell, on an ideal slab, and a missing molecule repeats in every cell. A real layer has a range of gaps, and boundaries and dirt, and can spread aside to make room. A co-reactant can also change it, as by hydrolysing a silane's remaining ligands. So these numbers don't say whether a real film grows. No barrier in a layer has been checked against a measurement. Forty cases on layers were searched again, from another seed and with twice the effort. In r²SCAN+rVV10, 76 bound states moved by 0.06 eV on average (5% of the binding), and three were lower by 0.2 to 0.9 eV. 126 reactions' tops moved by 0.15 eV (13% of their mean distance from the gas's level): 12 were lower by 0.2 to 1.3 eV, and 14 higher by 0.2 to 1.0. So the fastest rate at 250 °C moved over a hundredfold on 17 of 75 faces. Both searches share their potentials and their rules for sites, and can miss the same path. These are calculated steps on ideal slabs, and no forecast of whether or where a film grows, even where the methods agree. A rule that we built on such steps called 22 of 50 published cases of selective deposition rightly (44%), where always saying “no selectivity” gets 25."], "members": [{"member": "amorphous HfO₂ with 6.7 OH per nm²", "r²SCAN+rVV10": -1.13, "rev-vdW-DF2": -0.95, "optB88-vdW": -1.42, "HSE06-D3(BJ)": -1.38, "ωB97M-V": -1.35}, {"member": "amorphous SiO₂ with 4.1 OH per nm²", "r²SCAN+rVV10": -1.0, "rev-vdW-DF2": -0.86, "optB88-vdW": -1.27, "HSE06-D3(BJ)": -1.04, "ωB97M-V": -1.13}]}, {"quantity": "the energy of the fastest reaction's top on the layer with one molecule missing, from the reactants, in eV", "methods_and_checks": ["Plane-wave PAW DFT on slabs in the DFT code. Learned potentials proposed the structures, r²SCAN+rVV10 converged them, and any other method is a single point on those. Energies have no zero-point terms. Each member has the fastest of its searched reactions, by transition-state theory at 250 °C and 10 Pa, so the sort can change along the series. A product can fall back until its by-product leaves, or until a further step uses it up, which is assumed to take a second. An H atom that splits off an arriving molecule on a metal is assumed not to return. The layer is one packing in a small periodic cell, on an ideal slab, and a missing molecule repeats in every cell. A real layer has a range of gaps, and boundaries and dirt, and can spread aside to make room. A co-reactant can also change it, as by hydrolysing a silane's remaining ligands. So these numbers don't say whether a real film grows. No barrier in a layer has been checked against a measurement. Forty cases on layers were searched again, from another seed and with twice the effort. In r²SCAN+rVV10, 76 bound states moved by 0.06 eV on average (5% of the binding), and three were lower by 0.2 to 0.9 eV. 126 reactions' tops moved by 0.15 eV (13% of their mean distance from the gas's level): 12 were lower by 0.2 to 1.3 eV, and 14 higher by 0.2 to 1.0. So the fastest rate at 250 °C moved over a hundredfold on 17 of 75 faces. Both searches share their potentials and their rules for sites, and can miss the same path. These are calculated steps on ideal slabs, and no forecast of whether or where a film grows, even where the methods agree. A rule that we built on such steps called 22 of 50 published cases of selective deposition rightly (44%), where always saying “no selectivity” gets 25."], "members": [{"member": "amorphous HfO₂ with 6.7 OH per nm²", "note": "O–H* + Hf(MeCp)₂Me(OMe) → O–Hf(MeCp)₂(OMe)* + CH₄. Somewhere on its path other bonds changed too, or an inhibitor was pushed up.", "r²SCAN+rVV10": 0.43, "rev-vdW-DF2": 0.65, "optB88-vdW": 0.14, "HSE06-D3(BJ)": 0.28, "ωB97M-V": 0.46}, {"member": "amorphous SiO₂ with 4.1 OH per nm²", "note": "O–H* + Hf(MeCp)₂Me(OMe) → O–Hf(MeCp)₂Me* + MeOH.", "r²SCAN+rVV10": -0.26, "rev-vdW-DF2": -0.03, "optB88-vdW": -0.47, "HSE06-D3(BJ)": -0.25, "ωB97M-V": -0.44}]}]}